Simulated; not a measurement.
{"formula": "BaAgGa", "space_group": "C2/m", "property": "Bader charges", "method": {"name": "r²SCAN, with Bader's analysis of the density", "program": "our DFT code", "known_error": "In our tests on over 100 crystals, our DFT code's and VASP's mean charges of an element differed by 0.01 e in the median, and by about 0.3 e at most, in perchlorates, where our DFT code's match a calculation with all the electrons."}, "notes": ["A Bader charge is not an oxidation state: in a salt it's usually smaller, and in an alloy it also counts how the atoms share the space.", "Our own script averages the atoms' charges, and gives any maximum of the density on a bond between two like atoms of a non-metal or metalloid to those atoms.", "Electrons between the atoms, as in an electride, count as an atom's unless the density has a maximum there."], "caution": "The crystal's structure or ground state is in some doubt; see the notes after the results.", "structure": {"cell": {"a": 11.099, "b": 4.874, "c": 8.35, "beta": 132.3}, "sites": [["Ba", "4i", 0.229, 0, 0.1738], ["Ag", "4i", 0.3994, 0, 0.686], ["Ga", "4i", 0.0512, 0, 0.4009]], "relaxed_in": "r²SCAN", "starting_structure": "a guess, made by putting other elements into a known structure and scaling its cell"}, "values": {"mean_charges_e": {"Ba": 1.19, "Ag": -0.7, "Ga": -0.49}, "mean_basin_volumes_Å3": {"Ba": 29.1, "Ag": 29.0, "Ga": 25.4}}, "ground_state": {"method": "r²SCAN", "program": "our DFT code", "energy_above_hull_meV_per_atom": 68, "magnetic_order": "none"}, "notes_on_the_results": {"notes": ["The remaining notes are on the crystal's structure and ground state.", "The crystal's relaxation moved far from the starting structure."]}, "run_times": {"this_property": ["Our DFT code, r²SCAN single point with Bader charges (6 atoms, 560 k-points): 35 s on 4 vCPUs (Intel Xeon)."]}}